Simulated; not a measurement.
{"reaction": "Pt(CH2CHCH2)2 + H2O → PtH(CH2CHCH2)2(OH)", "what": "Oxidative addition in the gas: the metal inserts into the O–H bond of H2O.", "abbreviations": {"CH2CHCH2": "allyl"}, "about": "One reaction of two uncharged molecules in the gas. The first is a precursor for atomic layer or chemical vapour deposition, a fragment of one or the product of its earlier exchanges, and the other a co-reactant, etchant, by-product or radical that it may meet. Such reactions run where doses overlap, and are only analogues of those on a surface. The reaction was listed by rule, so the same pair may react faster in another way, and its molecules may never have been made. Each is taken as a monomer, though some, such as BH3 and many of Al's, dimerise. Formulas show which atoms are joined, and no multiple bonds.", "method": {"program": "PySCF 2.15.1, in Gaussian basis sets with density fitting. Elements beyond Kr have scalar-relativistic core potentials, and lighter ones no relativity.", "search": "The learned potential OrbMol-v2 searched each molecule's shapes, conformers and spins. It sought the path from random guesses with the bonds half made, and by drawing the free molecules together, and followed each saddle down on both sides. Isomers of one complex are taken to interconvert freely.", "structures": "The lowest few forms of each molecule and the lowest path's saddles were relaxed in ωB97X-D3(BJ), in def2-TZVP with def2-SVP on C and H. So were that path's intermediates, and the reactants' complex and the deepest one where the potential binds them by over 34 kJ/mol, in one whole spin. That functional also gave the harmonic vibrations (by finite differences), the dipoles, the Mayer bond orders and the Hirshfeld charges, whose free atoms are spherical, spin-restricted Hartree–Fock ones.", "energies": "Single points on those structures in def2-TZVPD, with no counterpoise correction. ωB97M-V is the main method, and each molecule has the spin that is lowest in it. Open shells are unrestricted, and so is a singlet saddle, pair's complex or molecule with a partly filled d shell, where ωB97X-D3(BJ) finds that lower. Those states were tested for stability only in that functional, from which the others start. The d⁰ molecules of Cr, Ru and Os were tested too, unless a doubt says otherwise, but are taken as open shells only where all four functionals prefer that by 8 kJ/mol or more, since exact exchange favours it. Other singlet molecules are restricted and untested. r²SCAN has no exact exchange, and usually puts barriers too low. Spin–orbit coupling is left out, but for the levels of free O, OH and halogen atoms, which are from separate first-order PBE0 runs in our DFT code.", "CCSD(T)": "On restricted Hartree–Fock orbitals with a frozen core, in def2-TZVPP, plus MP2's change on going to def2-QZVPP. It isn't extrapolated to a complete basis. Transition metals' outer s and p shells, and the d shells of Ga to Br and In to I, are correlated in these valence bases with no counterpoise correction, which overbinds their saddles and complexes (by up to 26 kJ/mol, or 39%, in a few tests in MP2).", "thermal_terms": "Ideal gases at 1 bar, of rigid rotors with unscaled harmonic vibrations, each in one conformer. The entropy of modes under about 100 cm⁻¹ is damped by Grimme's formula. All the methods share these terms.", "rates": "Transition-state theory from the free reactants over each saddle, with Eckart's tunnelling. That is in series with their meeting, as hard spheres 5 Å across, and with the products' parting, by detailed balance with such a meeting (or for a single product, with its falling apart at kT/h). They're forward rates, in the limit of high pressure, with any complex in a steady state. An error of 10 kJ/mol changes one eightfold at 300 °C. The shared entropies' error can be tenfold too, and isn't in the spread."}, "known_errors": ["Against measurements on small molecules, ωB97M-V missed three of our five marks. Its reaction enthalpies are off by 7 kJ/mol on average (8%) in 27 cases with no transition metal, which passed, and by 20 (24%) in 14 with one, which missed. Its 16 rates of abstraction are off threefold on average, which passed. Its 12 other rates are off twentyfold, and their changes between like cases by 106%, which missed. The worst are its only two of transition metals: Ti(NMe2)4 with NH3 is ten million times too slow, for no known reason, and Fe(CO)4 with H2, which changes spin, 20,000 times too fast. Its 20 activation energies are off by 7 kJ/mol (42%), which missed. In that order CCSD(T), which lacks that Ti case, is off by 6%, 16%, elevenfold, eightfold and 21%. Four more cases have no calculated rate. Nearly all the rates are of silanes and germanes, and none is of Mo, W, Ru, Rh or Ir, nor of an exchange between centres, a silylation, an addition to an oxo or a transfer of O.", "In 47 random cases with a rate, most of them small, a separate search from other random starts gave one over ten times higher in 1 (2%), by 300,000 times, and over ten times lower in 2.", "DFT refines only the potential's lowest saddle for a stage, unless that fails. "], "molecules": {"Pt(CH2CHCH2)2": {"spin": "singlet", "charges_e": ["Pt +0.27"], "dipole_D": 0.32, "symmetry_number": 2}, "H2O": {"spin": "singlet", "reacting_bonds": ["O–H 0.96 Å, order 1.00"], "dipole_D": 2.05, "symmetry_number": 2}, "PtH(CH2CHCH2)2(OH)": {"search": "This form is from a further search, which made its ligands change places. It's 3 kJ/mol under the first search's in ωB97M-V, from which the path was sought.", "spin": "singlet", "reacting_bonds": ["Pt–O 2.09 Å, order 0.64", "Pt–H 1.57 Å, order 0.86"], "charges_e": ["Pt +0.48"], "dipole_D": 2.83, "symmetry_number": 1}}, "the_parted_bond_in_the_product": "O–H 3.66 Å, order 0.09", "reaction_enthalpy_at_298_K_kJ_mol": {"ωB97M-V": 122.9, "PW6B95-D3(BJ)": 125.7, "PBE0-D3(BJ)": 121.3, "r²SCAN-D4": 96.2, "CCSD(T)": 113.1, "range": "29.5 kJ/mol, 25% of their mean size", "signs": "agree"}, "of_which_zero_point_kJ_mol": 8.4, "reaction_entropy_at_298_K_J_mol_K": -152.8, "ωB97M-V_reaction_free_energy_at_1_bar_kJ_mol": {"100 °C": 179.9, "200 °C": 195.1, "300 °C": 210.2, "400 °C": 225.1}, "paths": [{"whole_spin": "singlet", "tries": 200, "path": "The lowest found. A lower one may exist.", "stages": [{"saddle_between": "the reactants' complex and the product, by descents on the potential, whose saddle is like this one", "imaginary_mode_cm-1": "1038i", "enthalpy_over_the_free_reactants_at_298_K_kJ_mol": {"ωB97M-V": 200.9, "PW6B95-D3(BJ)": 200.2, "PBE0-D3(BJ)": 192.5, "r²SCAN-D4": 164.8, "CCSD(T)": 193.7, "range": "36.1 kJ/mol, 19% of their mean size", "signs": "agree"}, "of_which_zero_point_kJ_mol": -4.9, "entropy_at_298_K_J_mol_K": -124.9, "parting": ["O–H 1.57 Å, order 0.24"], "forming": ["Pt–O 2.07 Å, order 0.64", "Pt–H 1.56 Å, order 0.74"], "charge_on_the_first_reactants_atoms_e": 0.16, "structure_Å": "Pt 0.00 0.00 0.00; C -0.69 2.11 0.52; H 0.27 2.63 0.41; H -1.25 2.34 1.43; C -1.35 1.59 -0.59; H -2.41 1.32 -0.51; C -0.58 1.06 -1.70; H 0.29 1.63 -2.04; H -1.12 0.56 -2.51; C 2.99 -0.24 -1.56; H 3.99 0.16 -1.35; H 2.53 0.05 -2.52; C 2.37 -1.06 -0.70; H 2.87 -1.31 0.24; C 0.99 -1.59 -0.87; H 0.83 -2.53 -0.31; H 0.70 -1.73 -1.92; O 0.34 -0.98 1.80; H -0.86 -1.03 0.79; H 0.06 -0.38 2.51"}]}], "rates": {"°C": [100, 200, 300, 400], "log10_rate_constant_cm3_per_molecule_and_s": {"ωB97M-V": [-40.8, -34.8, -30.9, -28.1], "PW6B95-D3(BJ)": [-40.7, -34.8, -30.8, -28.1], "PBE0-D3(BJ)": [-39.6, -33.9, -30.1, -27.5], "r²SCAN-D4": [-35.7, -30.9, -27.6, -25.3], "CCSD(T)": [-39.8, -34.0, -30.2, -27.6], "range": [5.1, 3.9, 3.3, 2.8]}, "ωB97M-V_log10_chance_per_collision": [-31.5, -25.6, -21.7, -19.0], "ωB97M-V_limited_at_300_°C_by": "a saddle", "ωB97M-V_tunnelling_factor_at_the_highest_saddle": [2.1, 1.6, 1.4, 1.2]}, "doubts": ["A single product has to lose its energy in collisions, so at a reactor's low pressure the rate can be far lower, or the product may fall apart in another way.", "Some of these results are doubtful; see the notes after them."], "notes_on_the_results": {"doubts": ["On the potential the singlet saddle's descent towards the products stops in a strained form, about 26 kJ/mol over them. The way between the two wasn't sought, so the barrier may be higher.", "The product's values are for its lowest isomer, whose new ligands are 179° apart. The path may end in a higher isomer that has them side by side, and no way between the two was sought."]}, "run_times": ["search over shapes, conformers and spins, with the learned potential OrbMol-v2, 3 runs (3 to 20 atoms): 13 to 137 s each on 4 vCPUs (AMD EPYC, Intel Xeon).", "ωB97X-D3(BJ) relaxations and vibrations, and single points in four functionals, in PySCF, 2 runs (17 to 20 atoms): 759 to 1,491 s each on 8 vCPUs (AMD EPYC, Intel Xeon).", "ωB97X-D3(BJ) relaxations and vibrations, and single points in four functionals, in PySCF (3 atoms): 18 s on 4 vCPUs (AMD EPYC).", "search for a reaction's path, with the learned potential OrbMol-v2, 2 runs (20 atoms): 715 to 1,008 s each on 16 vCPUs (AMD EPYC).", "ωB97X-D3(BJ) saddle search and vibrations, and single points in four functionals, in PySCF (20 atoms): 1,411 s on 8 vCPUs (AMD EPYC).", "CCSD(T) in a triple-zeta basis, and MP2 in that and a quadruple-zeta one, in PySCF, 3 runs (17 to 20 atoms): 2,247 to 6,918 s each on 32 vCPUs (AMD EPYC, Intel Xeon).", "CCSD(T) in a triple-zeta basis, and MP2 in that and a quadruple-zeta one, in PySCF (3 atoms): 5 s on 4 vCPUs (AMD EPYC).", "search for forms with the ligands in other places, with the learned potential OrbMol-v2 (20 atoms): 50 s on 4 vCPUs (AMD EPYC).", "ωB97X-D3(BJ) relaxations and vibrations, and single points in four functionals, in PySCF (20 atoms): 1,469 s on 16 vCPUs (AMD EPYC)."]}